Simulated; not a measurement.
{"formula": "CaNb4O11", "space_group": "P6_322", "property": "infrared spectrum", "method": {"name": "r²SCAN, from the harmonic vibrations at Γ and the Born charges", "program": "dft", "known_error": "In our tests of r²SCAN on 200 measured infrared and Raman lines of 41 crystals, half of the frequencies were within 1.6% and nine in ten within 7%, soft ones worst, but no intensity was compared with a measurement."}, "notes": ["By symmetry, the optical modes are 6A1 + 16E2, seen in Raman spectra alone; 9A2, seen in infrared spectra alone; 15E1, seen in both Raman and infrared spectra; and 8B1 + 8B2, seen in neither.", "Only a few kinds of bond are examined in naming a mode's motion, so it may also stretch others.", "The lines are at their harmonic, transverse frequencies. Stability away from Γ wasn't calculated. Intensities are areas, averaged over directions and for a mole of the formula as it's written. A relative one has the largest as 100, and is null where symmetry forbids the line. Brackets give the direction of the field that is absorbed. Only the main shares of the kinetic energy are given.", "The remaining notes are on the crystal's structure and ground state.", "In a wide-gap oxide of Ti, V, Nb, Ta, Mo or W, the gap in r²SCAN is typically 0 to 15% below the measured edge of absorption, by our tests."], "caution": "Some of these results are doubtful; see the notes after them.", "values": {"infrared_active_lines": 24, "strongest_line_cm-1": 68, "its_intensity_km_per_mol": 5909, "total_intensity_km_per_mol": 35429, "highest_polar_longitudinal_frequency_cm-1": 883, "lines": [{"frequency_cm-1": 68, "symmetry": "A2 (∥ c)", "relative_intensity": 100, "raman_active": false, "kinetic_energy": "Nb 57%, O 34%"}, {"frequency_cm-1": 76, "symmetry": "E2", "relative_intensity": null, "raman_active": true, "kinetic_energy": "Nb 81%, O 18%"}, {"frequency_cm-1": 103, "symmetry": "E1 (⊥ c)", "relative_intensity": 32, "raman_active": true, "kinetic_energy": "Nb 81%"}, {"frequency_cm-1": 119, "symmetry": "E2", "relative_intensity": null, "raman_active": true, "kinetic_energy": "Nb 54%, Ca 31%, O 16%"}, {"frequency_cm-1": 121, "symmetry": "E1 (⊥ c)", "relative_intensity": 24, "raman_active": true, "kinetic_energy": "Nb 66%, O 18%, Ca 17%"}, {"frequency_cm-1": 133, "symmetry": "B1", "relative_intensity": null, "raman_active": false, "kinetic_energy": "Ca 80%"}, {"frequency_cm-1": 150, "symmetry": "A2 (∥ c)", "relative_intensity": 35, "raman_active": false, "kinetic_energy": "Ca 74%, O 26%"}, {"frequency_cm-1": 153, "symmetry": "E2", "relative_intensity": null, "raman_active": true, "kinetic_energy": "O 58%, Nb 32%"}, {"frequency_cm-1": 158, "symmetry": "B2", "relative_intensity": null, "raman_active": false, "kinetic_energy": "O 57%, Nb 43%"}, {"frequency_cm-1": 179, "symmetry": "E1 (⊥ c)", "relative_intensity": 0, "raman_active": true, "kinetic_energy": "O 93%"}, {"frequency_cm-1": 186, "symmetry": "E1 (⊥ c)", "relative_intensity": 45, "raman_active": true, "kinetic_energy": "O 43%, Ca 37%, Nb 20%"}, {"frequency_cm-1": 192, "symmetry": "E2", "relative_intensity": null, "raman_active": true, "kinetic_energy": "O 74%, Nb 24%"}, {"frequency_cm-1": 195, "symmetry": "A2 (∥ c)", "relative_intensity": 4, "raman_active": false, "kinetic_energy": "O 94%"}, {"frequency_cm-1": 204, "symmetry": "E2", "relative_intensity": null, "raman_active": true, "kinetic_energy": "O 46%, Ca 38%, Nb 16%"}, {"frequency_cm-1": 206, "symmetry": "B2", "relative_intensity": null, "raman_active": false, "kinetic_energy": "O 85%, Nb 15%"}, {"frequency_cm-1": 207, "symmetry": "B1", "relative_intensity": null, "raman_active": false, "kinetic_energy": "O 74%, Nb 21%"}, {"frequency_cm-1": 214, "symmetry": "A1", "relative_intensity": null, "raman_active": true, "kinetic_energy": "O 98%"}, {"frequency_cm-1": 215, "symmetry": "B1", "relative_intensity": null, "raman_active": false, "kinetic_energy": "Nb 60%, O 40%"}, {"frequency_cm-1": 216, "symmetry": "E2", "relative_intensity": null, "raman_active": true, "kinetic_energy": "O 54%, Nb 42%"}, {"frequency_cm-1": 230, "symmetry": "A1", "relative_intensity": null, "raman_active": true, "kinetic_energy": "Nb 84%, O 16%"}, {"frequency_cm-1": 231, "symmetry": "E1 (⊥ c)", "relative_intensity": 20, "raman_active": true, "kinetic_energy": "O 48%, Ca 26%, Nb 26%"}, {"frequency_cm-1": 253, "symmetry": "E2", "relative_intensity": null, "raman_active": true, "kinetic_energy": "O 63%, Nb 23%"}, {"frequency_cm-1": 280, "symmetry": "E1 (⊥ c)", "relative_intensity": 48, "raman_active": true, "kinetic_energy": "O 83%, Nb 17%"}, {"frequency_cm-1": 285, "symmetry": "B1", "relative_intensity": null, "raman_active": false, "kinetic_energy": "Nb 51%, O 36%"}, {"frequency_cm-1": 290, "symmetry": "B2", "relative_intensity": null, "raman_active": false, "kinetic_energy": "Nb 74%, O 26%"}, {"frequency_cm-1": 296, "symmetry": "A2 (∥ c)", "relative_intensity": 2, "raman_active": false, "kinetic_energy": "Nb 56%, O 44%"}, {"frequency_cm-1": 306, "symmetry": "B1", "relative_intensity": null, "raman_active": false, "kinetic_energy": "O 63%, Nb 37%"}, {"frequency_cm-1": 313, "symmetry": "E2", "relative_intensity": null, "raman_active": true, "kinetic_energy": "O 90%"}, {"frequency_cm-1": 318, "symmetry": "E1 (⊥ c)", "relative_intensity": 8, "raman_active": true, "kinetic_energy": "O 75%, Nb 24%"}, {"frequency_cm-1": 319, "symmetry": "A1", "relative_intensity": null, "raman_active": true, "kinetic_energy": "O 95%"}, {"frequency_cm-1": 333, "symmetry": "A2 (∥ c)", "relative_intensity": 27, "raman_active": false, "kinetic_energy": "O 67%, Nb 32%"}, {"frequency_cm-1": 345, "symmetry": "E2", "relative_intensity": null, "raman_active": true, "kinetic_energy": "Nb 58%, O 42%"}, {"frequency_cm-1": 345, "symmetry": "B2", "relative_intensity": null, "raman_active": false, "kinetic_energy": "O 73%, Nb 27%"}, {"frequency_cm-1": 346, "symmetry": "A2 (∥ c)", "relative_intensity": 9, "raman_active": false, "kinetic_energy": "O 82%, Nb 15%"}, {"frequency_cm-1": 355, "symmetry": "E1 (⊥ c)", "relative_intensity": 2, "raman_active": true, "kinetic_energy": "O 63%, Nb 37%"}, {"frequency_cm-1": 373, "symmetry": "E1 (⊥ c)", "relative_intensity": 34, "raman_active": true, "kinetic_energy": "O 97%"}, {"frequency_cm-1": 386, "symmetry": "E2", "relative_intensity": null, "raman_active": true, "kinetic_energy": "O 91%", "motion": "stretches Nb–O"}, {"frequency_cm-1": 396, "symmetry": "E2", "relative_intensity": null, "raman_active": true, "kinetic_energy": "O 61%, Nb 39%"}, {"frequency_cm-1": 404, "symmetry": "A2 (∥ c)", "relative_intensity": 44, "raman_active": false, "kinetic_energy": "Nb 54%, O 46%", "motion": "stretches Nb–O"}, {"frequency_cm-1": 408, "symmetry": "B2", "relative_intensity": null, "raman_active": false, "kinetic_energy": "O 86%"}, {"frequency_cm-1": 420, "symmetry": "E1 (⊥ c)", "relative_intensity": 75, "raman_active": true, "kinetic_energy": "O 59%, Nb 41%", "motion": "stretches Nb–O"}, {"frequency_cm-1": 456, "symmetry": "B1", "relative_intensity": null, "raman_active": false, "kinetic_energy": "O 96%"}, {"frequency_cm-1": 461, "symmetry": "E2", "relative_intensity": null, "raman_active": true, "kinetic_energy": "O 97%", "motion": "stretches Nb–O"}, {"frequency_cm-1": 463, "symmetry": "E1 (⊥ c)", "relative_intensity": 21, "raman_active": true, "kinetic_energy": "O 94%", "motion": "stretches Nb–O"}, {"frequency_cm-1": 474, "symmetry": "A1", "relative_intensity": null, "raman_active": true, "kinetic_energy": "O 91%"}, {"frequency_cm-1": 474, "symmetry": "B1", "relative_intensity": null, "raman_active": false, "kinetic_energy": "O 92%"}, {"frequency_cm-1": 481, "symmetry": "E2", "relative_intensity": null, "raman_active": true, "kinetic_energy": "O 95%", "motion": "stretches Nb–O"}, {"frequency_cm-1": 514, "symmetry": "A2 (∥ c)", "relative_intensity": 20, "raman_active": false, "kinetic_energy": "O 79%, Nb 20%", "motion": "stretches Nb–O"}, {"frequency_cm-1": 530, "symmetry": "A1", "relative_intensity": null, "raman_active": true, "kinetic_energy": "O 100%"}, {"frequency_cm-1": 538, "symmetry": "B2", "relative_intensity": null, "raman_active": false, "kinetic_energy": "O 85%", "motion": "stretches Nb–O"}, {"frequency_cm-1": 548, "symmetry": "E1 (⊥ c)", "relative_intensity": 27, "raman_active": true, "kinetic_energy": "O 90%", "motion": "stretches Nb–O"}, {"frequency_cm-1": 571, "symmetry": "A2 (∥ c)", "relative_intensity": 0, "raman_active": false, "kinetic_energy": "O 99%", "motion": "stretches Nb–O"}, {"frequency_cm-1": 577, "symmetry": "B2", "relative_intensity": null, "raman_active": false, "kinetic_energy": "O 97%", "motion": "stretches Nb–O"}, {"frequency_cm-1": 586, "symmetry": "E1 (⊥ c)", "relative_intensity": 10, "raman_active": true, "kinetic_energy": "O 98%", "motion": "stretches Nb–O"}, {"frequency_cm-1": 608, "symmetry": "E2", "relative_intensity": null, "raman_active": true, "kinetic_energy": "O 98%", "motion": "stretches Nb–O"}, {"frequency_cm-1": 634, "symmetry": "E1 (⊥ c)", "relative_intensity": 0, "raman_active": true, "kinetic_energy": "O 99%", "motion": "stretches Nb–O"}, {"frequency_cm-1": 645, "symmetry": "E2", "relative_intensity": null, "raman_active": true, "kinetic_energy": "O 99%", "motion": "stretches Nb–O"}, {"frequency_cm-1": 824, "symmetry": "B1", "relative_intensity": null, "raman_active": false, "kinetic_energy": "O 91%", "motion": "stretches Nb–O"}, {"frequency_cm-1": 852, "symmetry": "E1 (⊥ c)", "relative_intensity": 11, "raman_active": true, "kinetic_energy": "O 100%", "motion": "stretches Nb–O"}, {"frequency_cm-1": 858, "symmetry": "E2", "relative_intensity": null, "raman_active": true, "kinetic_energy": "O 99%", "motion": "stretches Nb–O"}, {"frequency_cm-1": 874, "symmetry": "A1", "relative_intensity": null, "raman_active": true, "kinetic_energy": "O 100%", "motion": "stretches Nb–O"}, {"frequency_cm-1": 883, "symmetry": "B2", "relative_intensity": null, "raman_active": false, "kinetic_energy": "O 91%", "motion": "stretches Nb–O"}]}, "structure": {"cell": {"a": 6.235, "c": 12.281}, "sites": [["Ca", "2c", "1/3", "2/3", 0.25], ["Nb", "2d", "1/3", "2/3", 0.75], ["Nb", "6g", 0.6426, 0, 0], ["O", "4f", "1/3", "2/3", 0.0345], ["O", "6g", 0.2436, 0, 0], ["O", "12i", 0.0546, 0.4368, 0.6553]], "relaxed_in": "r²SCAN", "starting_structure": "a guess, made by putting other elements into another crystal's structure, and relaxing or resizing it with learned potentials"}, "ground_state": {"method": "r²SCAN", "program": "dft", "energy_above_hull_meV_per_atom": 2, "magnetic_order": "none"}, "notes_on_the_results": {"notes": ["The Born charges, as means over directions and each element's atoms, are 2.55 for Ca, 7.72 for Nb and −3.04 for O. A line's dipole needn't follow from the mean Born charges, since their principal values run from 6.40 to 11.07 for Nb and from −6.21 to −0.98 for O.", "In this method a strain lowers the structure's energy, so it is mechanically unstable, and these values are for it undistorted."]}, "run_times": {"this_property": ["r²SCAN DFPT Γ-point phonons, permittivity and Born charges with their ground state (32 atoms, 32 k-points, further k-points of its own for the field's response): 65 s on 16 vCPUs (AMD EPYC).", "r²SCAN DFPT Γ-point phonons with their ground state (32 atoms, 108 k-points): 3.1 min on 16 vCPUs (AMD EPYC).", "Together these used 67 vCPU-minutes."]}}